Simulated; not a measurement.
{"series": "Thermal ALD on Ir(111) with HCOOH", "what_changes": "the metal's precursor", "about": "These values are gathered from the members' own records, and the series may have further members that aren't given here. A pair of members is compared in the methods that have both. The methods disagree on it if two put it in opposite orders, each by more than any stated margin, and it's otherwise too close to tell if one is within that margin. Signs are counted likewise. A percentage is null where the mean size is within the margin. Agreement between methods doesn't show that they're right.", "quantities": [{"quantity": "the lowest temperature at which the film grows, limited or not, in K", "methods_and_checks": ["Our own mean-field simulations of thermal ALD on one face of the film, every 25 °C from 50 to 650 °C, with rate constants from plane-wave DFT: rev-vdW-DF2's structures and vibrations, and each functional's single points. Doses are 10 Pa of the precursor for 2 s and 100 Pa of each co-reactant for 10 s. optB88-vdW is close kin to rev-vdW-DF2, and RPBE has no dispersion, which can give a molecule a false barrier to landing. The model has only the film's own surface and buries free carbon only where a quantity says so, so it can miss the decomposition that ends a real window. It assumes that by-products never return, so that an uphill cycle can run, that a dose of Si or B limits itself, and that just one layer of a compound film can react in a cycle, and mixes freely. It also assumes that H and a co-reactant's own species don't crowd the precursor's, though in DFT's layers they do. Many windows rest on that, so a note gives rev-vdW-DF2's value with shared crowding where it differs. Each cycle has its own list of steps, whose choice can change a carbon-bearing precursor's growth hundreds of times, and decide whether there is any. A full layer can jam, since a step's products need their whole size in it, which can give a false lack of growth. Growth counts as the film's where it's near its composition, the precursor doesn't go on depositing with its residues, and no one foreign solid stays favoured, with over one atom a nm² of its foreign elements on the face, through all the doses (in unlimited growth, the precursor's) of the last cycle, or of most of the last ones where they swing. One usually is after some dose, so a real film may be impure. Growth doesn't count as self-limited where a longer dose of the precursor, or of a co-reactant with Al or Zn, was found to raise the deposit steeply, to several layers. All four functionals put every checked deposition from a halide, a carbonyl or RuO4 too far uphill, by about half of its enthalpy's mean size, so a lack of growth, or etching, may be false even where they agree. This model missed our pass mark against published processes (70% of each outcome right, and temperatures within 50 K, better than guessing their median and 75% in order). So did an earlier version, whose cases guided its changes. It ran at its own doses, on flat faces, and is fitted to no case, but wasn't built blind to any. Growth counted, self-limited or not, at any temperature that the paper tried, unless one foreign solid stayed favoured. The figures are rev-vdW-DF2's. Its new cases are too few for a pass. Of 6 processes that grew the metal, it grew it in 3, but all of those are just old cases with one more dose. In 6 that grew an oxide or a nitride, it grew no metal, but nothing else either. For 7 precursors, its temperatures of decomposition were a mean 219 K from the published ones (42% of the absolute temperature; +162 K with its sign), or 120 K (23%; +40 K) if their carbon can become graphite, against 85 K for guessing their median. Many of the published ones are only upper bounds, and one is disputed. On the old cases, which are no test of the changes, it grew the metal in 19 of the 24 that did (RPBE in 4, and rev-vdW-DF2 in 2 if every adsorbate crowds every other), and wrongly in 3 of the 11 that didn't. It was off by 78 K (16%; +58 K) in 18 lowest reported temperatures of growth, against 47 K for guessing, and by 267 K (50%; +255 K) in 8 of decomposition, or 126 K (24%; +37 K) with graphite, against 86 K. Temperatures outside 50 to 650 °C count as those ends, and without graphite 9 of the 15 precursors didn't decompose below 650 °C. Most of the processes that grew the metal burn the ligands of Ru, Rh or Ir, and none confirms the model's growth from a chloride, or of a silicide or an aluminide. The model also missed our pass mark on published processes for Co, Cu, Ni, Pt, W and four nitrides, with no silicide or aluminide among them. They were listed beforehand, but the model was then changed after runs on closely related cycles, and a few weren't calculated. In rev-vdW-DF2 it grew the metal in 13 of 15 that did (7 if every adsorbate crowds every other, and 4 in RPBE), though two of those were only a Cu precursor's own decomposition. The count stayed at 13 until more of nitrogen's steps were added, which made it 14, but that came after these results had been seen, so the gain is no test. It grew the metal in just 2 of 12 more that had been set aside as poorer tests. It grew a conducting nitride in 2 of 10 that did, and only from 450 °C. Of 28 that gave an oxide, another nitride or nothing, it wrongly grew the conductor in 11 (4 with that crowding), and nothing in 14. With O₂ or O₃ as the only co-reactant, all 12 processes of Co, Cu, Ni and W really gave oxides, but it gave the metal in 7. It was off by a mean 122 K (23% of the absolute temperature; +89 K with its sign) in 11 lowest reported temperatures of growth, most of all on the nitrides, against 79 K for guessing their median. In 11 temperatures of decomposition, many only bounds and none on Cu or Ni, it was off by 264 K (51%; +264 K), or 135 K (26%; +84 K) with graphite, against 66 K. Those figures count as 650 °C the 2 that didn't grow below that, and the 7 that didn't decompose (1 with graphite)."], "members": [{"member": "Ir(C2H4)2(acac)", "note": "None up to 923 K in r²SCAN+rVV10 and RPBE. How much of it would form wasn't calculated. At 375 °C rev-vdW-DF2 favours solid C after Ir(C2H4)2(acac), by 1.11 eV an atom. The model keeps such atoms on top, for another dose to remove, so a real film may be less pure, or that solid. The precursor's carbon has no sink in the model's main runs, so any that stays shuts the face, and limits the growth by assumption. A lack of deposition by the precursor alone, or a window's upper end, is therefore no sign that it's stable. In the other limit, if its carbon can also become graphite with no barrier, which may be too easy, the precursor alone first goes on depositing at 150 °C in rev-vdW-DF2. Only bare C atoms and chains become graphite, so any other fragments can jam the face, and delay that by over 100 K.", "rev-vdW-DF2": 623.0}, {"member": "Ir(C2H4)2Cp", "note": "None up to 923 K in RPBE. With shared crowding, 673 K. How much of it would form wasn't calculated. The precursor's carbon has no sink in the model's main runs, so any that stays shuts the face, and limits the growth by assumption. A lack of deposition by the precursor alone, or a window's upper end, is therefore no sign that it's stable. In the other limit, if its carbon can also become graphite with no barrier, which may be too easy, the precursor alone first goes on depositing at 400 °C in rev-vdW-DF2. Only bare C atoms and chains become graphite, so any other fragments can jam the face, and delay that by over 100 K.", "rev-vdW-DF2": 698.0, "r²SCAN+rVV10": 798.0}, {"member": "Ir(CH2CHCH2)(CO)3", "note": "None up to 923 K in rev-vdW-DF2, r²SCAN+rVV10, optB88-vdW and RPBE. How much of it would form wasn't calculated. The precursor's carbon has no sink in the model's main runs, so any that stays shuts the face, and limits the growth by assumption. A lack of deposition by the precursor alone, or a window's upper end, is therefore no sign that it's stable. In the other limit, if its carbon can also become graphite with no barrier, which may be too easy, the precursor alone first goes on depositing at 75 °C in rev-vdW-DF2. Only bare C atoms and chains become graphite, so any other fragments can jam the face, and delay that by over 100 K. "}, {"member": "Ir(CH2CHCH2)3", "note": "None up to 923 K in r²SCAN+rVV10 and RPBE. How much of it would form wasn't calculated. At 400 °C rev-vdW-DF2 favours solid C after Ir(CH2CHCH2)3, by 1.14 eV an atom. The model keeps such atoms on top, for another dose to remove, so a real film may be less pure, or that solid. As the precursor lands, a ligand already lets go of much of its hold on the metal, so its binding includes that, and its first barriers aren't those of the whole molecule. Whether a search finds such a form is partly chance, and can make similar precursors' binding differ by over 2 eV. The precursor's carbon has no sink in the model's main runs, so any that stays shuts the face, and limits the growth by assumption. A lack of deposition by the precursor alone, or a window's upper end, is therefore no sign that it's stable. Only bare C atoms and chains become graphite, so any other fragments can jam the face, and delay that by over 100 K.", "rev-vdW-DF2": 648.0}, {"member": "Ir(CH2CHCHCH2)Cp", "note": "None up to 923 K in RPBE. How much of it would form wasn't calculated. The precursor's carbon has no sink in the model's main runs, so any that stays shuts the face, and limits the growth by assumption. A lack of deposition by the precursor alone, or a window's upper end, is therefore no sign that it's stable. In the other limit, if its carbon can also become graphite with no barrier, which may be too easy, the precursor alone first goes on depositing at 475 °C in rev-vdW-DF2. Only bare C atoms and chains become graphite, so any other fragments can jam the face, and delay that by over 100 K. At 500 °C in rev-vdW-DF2 the cycles don't settle, but swing, and their mean is given. Such swings need the model's uniform layer, and may not be real.", "rev-vdW-DF2": 773.0, "r²SCAN+rVV10": 798.0}, {"member": "Ir(EtCp)(CO)2", "note": "None up to 923 K in optB88-vdW and RPBE. With shared crowding, 373 K. How much of it would form wasn't calculated. At 575 °C in rev-vdW-DF2; 600 to 650 °C in r²SCAN+rVV10 the deposit rises in step with the precursor's dose, though the precursor alone deposits almost nothing. That run has only the shared steps, and may crowd the precursor's own O, N or Si differently, so either result may be false. As the precursor lands, a ligand already lets go of much of its hold on the metal, so its binding includes that, and its first barriers aren't those of the whole molecule. Whether a search finds such a form is partly chance, and can make similar precursors' binding differ by over 2 eV. The precursor's carbon has no sink in the model's main runs, so any that stays shuts the face, and limits the growth by assumption. A lack of deposition by the precursor alone, or a window's upper end, is therefore no sign that it's stable. In the other limit, if its carbon can also become graphite with no barrier, which may be too easy, the precursor alone first goes on depositing at 225 °C in rev-vdW-DF2. Only bare C atoms and chains become graphite, so any other fragments can jam the face, and delay that by over 100 K. Growth counts as self-limited at 275 to 325, 375 to 400, 450 to 475 and 525 to 550 °C in rev-vdW-DF2; 325 to 350 °C in optB88-vdW, though it's unlimited at a lower temperature. Only thresholds tell the two apart, so it may still rise in step with the dose. At 575 °C in r²SCAN+rVV10 the cycles don't settle, but swing, and their mean is given. Such swings need the model's uniform layer, and may not be real.", "rev-vdW-DF2": 798.0, "r²SCAN+rVV10": 848.0}, {"member": "Ir(EtCp)(chd)", "note": "None up to 923 K in RPBE. How much of it would form wasn't calculated. The precursor's carbon has no sink in the model's main runs, so any that stays shuts the face, and limits the growth by assumption. A lack of deposition by the precursor alone, or a window's upper end, is therefore no sign that it's stable. In the other limit, if its carbon can also become graphite with no barrier, which may be too easy, the precursor alone first goes on depositing at 350 °C in rev-vdW-DF2. Only bare C atoms and chains become graphite, so any other fragments can jam the face, and delay that by over 100 K.", "rev-vdW-DF2": 723.0, "r²SCAN+rVV10": 773.0}, {"member": "Ir(EtCp)(cod)", "note": "None up to 923 K in RPBE. How much of it would form wasn't calculated. The precursor's carbon has no sink in the model's main runs, so any that stays shuts the face, and limits the growth by assumption. A lack of deposition by the precursor alone, or a window's upper end, is therefore no sign that it's stable. In the other limit, if its carbon can also become graphite with no barrier, which may be too easy, the precursor alone first goes on depositing at 350 °C in rev-vdW-DF2. Only bare C atoms and chains become graphite, so any other fragments can jam the face, and delay that by over 100 K.", "rev-vdW-DF2": 698.0, "r²SCAN+rVV10": 773.0}, {"member": "Ir(Me-amd)(CO)2", "note": "None up to 923 K in rev-vdW-DF2, r²SCAN+rVV10 and optB88-vdW. How much of it would form wasn't calculated. The precursor's carbon has no sink in the model's main runs, so any that stays shuts the face, and limits the growth by assumption. A lack of deposition by the precursor alone, or a window's upper end, is therefore no sign that it's stable. In the other limit, if its carbon can also become graphite with no barrier, which may be too easy, the precursor alone first goes on depositing at 175 °C in rev-vdW-DF2. Only bare C atoms and chains become graphite, so any other fragments can jam the face, and delay that by over 100 K. Growth counts as self-limited at 250 to 300 °C in rev-vdW-DF2; 275 °C in optB88-vdW; 425 to 650 °C in RPBE, though it's unlimited at a lower temperature. Only thresholds tell the two apart, so it may still rise in step with the dose.", "RPBE": 773.0}, {"member": "Ir(MeCp)(chd)", "note": "None up to 923 K in RPBE. How much of it would form wasn't calculated. The precursor's carbon has no sink in the model's main runs, so any that stays shuts the face, and limits the growth by assumption. A lack of deposition by the precursor alone, or a window's upper end, is therefore no sign that it's stable. In the other limit, if its carbon can also become graphite with no barrier, which may be too easy, the precursor alone first goes on depositing at 425 °C in rev-vdW-DF2. Only bare C atoms and chains become graphite, so any other fragments can jam the face, and delay that by over 100 K.", "rev-vdW-DF2": 723.0, "r²SCAN+rVV10": 773.0}, {"member": "Ir(MeCp)(cod)", "note": "None up to 923 K in RPBE. How much of it would form wasn't calculated. At 525 °C rev-vdW-DF2 favours solid C after Ir(MeCp)(cod), by 0.93 eV an atom. The model keeps such atoms on top, for another dose to remove, so a real film may be less pure, or that solid. The precursor's carbon has no sink in the model's main runs, so any that stays shuts the face, and limits the growth by assumption. A lack of deposition by the precursor alone, or a window's upper end, is therefore no sign that it's stable. In the other limit, if its carbon can also become graphite with no barrier, which may be too easy, the precursor alone first goes on depositing at 400 °C in rev-vdW-DF2. Only bare C atoms and chains become graphite, so any other fragments can jam the face, and delay that by over 100 K. ", "rev-vdW-DF2": 798.0, "r²SCAN+rVV10": 898.0}, {"member": "Ir(acac)(CO)2", "note": "None up to 923 K in rev-vdW-DF2, r²SCAN+rVV10 and RPBE. How much of it would form wasn't calculated. The precursor's carbon has no sink in the model's main runs, so any that stays shuts the face, and limits the growth by assumption. A lack of deposition by the precursor alone, or a window's upper end, is therefore no sign that it's stable. In the other limit, if its carbon can also become graphite with no barrier, which may be too easy, the precursor alone first goes on depositing at 175 °C in rev-vdW-DF2. Only bare C atoms and chains become graphite, so any other fragments can jam the face, and delay that by over 100 K."}, {"member": "Ir(acac)3", "note": "None up to 923 K in RPBE. The cycles already deposit from 548 K in rev-vdW-DF2 (solid C), 573 K in r²SCAN+rVV10 (solid C) and 523 K in optB88-vdW (solid C), and only the favouring of that solid keeps this from counting. How much of it would form wasn't calculated. At 375 °C rev-vdW-DF2 favours solid C after Ir(acac)3, by 0.92 eV an atom. The model keeps such atoms on top, for another dose to remove, so a real film may be less pure, or that solid. The precursor's carbon has no sink in the model's main runs, so any that stays shuts the face, and limits the growth by assumption. A lack of deposition by the precursor alone, or a window's upper end, is therefore no sign that it's stable. In the other limit, if its carbon can also become graphite with no barrier, which may be too easy, the precursor alone first goes on depositing at 225 °C in rev-vdW-DF2. Only bare C atoms and chains become graphite, so any other fragments can jam the face, and delay that by over 100 K.", "rev-vdW-DF2": 623.0, "r²SCAN+rVV10": 723.0}, {"member": "Ir(cod)Cp", "note": "None up to 923 K in RPBE. How much of it would form wasn't calculated. At 475 °C, in most or all of the last cycles, rev-vdW-DF2 favours solid C after Ir(cod)Cp, by 1.03 eV an atom. The model keeps such atoms on top, for another dose to remove, so a real film may be less pure, or that solid. The precursor's carbon has no sink in the model's main runs, so any that stays shuts the face, and limits the growth by assumption. A lack of deposition by the precursor alone, or a window's upper end, is therefore no sign that it's stable. In the other limit, if its carbon can also become graphite with no barrier, which may be too easy, the precursor alone first goes on depositing at 450 °C in rev-vdW-DF2. Only bare C atoms and chains become graphite, so any other fragments can jam the face, and delay that by over 100 K. At 475 °C in rev-vdW-DF2 the cycles don't settle, but swing, and their mean is given. Such swings need the model's uniform layer, and may not be real.", "rev-vdW-DF2": 748.0, "r²SCAN+rVV10": 798.0}, {"member": "Ir(hfac)(CO)2", "note": "None up to 923 K in RPBE. With shared crowding, 873 K. How much of it would form wasn't calculated. The precursor's carbon has no sink in the model's main runs, so any that stays shuts the face, and limits the growth by assumption. A lack of deposition by the precursor alone, or a window's upper end, is therefore no sign that it's stable. In the other limit, if its carbon can also become graphite with no barrier, which may be too easy, the precursor alone still stops up to 650 °C in rev-vdW-DF2. Other residues, or fragments that don't reach bare C, can still shut the face, so that is no sign of stability either. At 400 °C in r²SCAN+rVV10; 575 °C in optB88-vdW the cycles don't settle, but swing, and their mean is given. Such swings need the model's uniform layer, and may not be real.", "rev-vdW-DF2": 848.0, "r²SCAN+rVV10": 923.0}, {"member": "IrCl(CO)3", "note": "How much of it would form wasn't calculated. At 175 °C rev-vdW-DF2 favours solid C after HCOOH, by 0.03 eV an atom. The model keeps such atoms on top, for another dose to remove, so a real film may be less pure, or that solid. The precursor's carbon has no sink in the model's main runs, so any that stays shuts the face, and limits the growth by assumption. A lack of deposition by the precursor alone, or a window's upper end, is therefore no sign that it's stable. Only bare C atoms and chains become graphite, so any other fragments can jam the face, and delay that by over 100 K. IrCl3 (which is assumed to be as volatile as IrI3) leaves as fast as its vapour pressure in the model allows at 525 to 600 °C in rev-vdW-DF2; 575 to 650 °C in r²SCAN+rVV10; 550 to 650 °C in optB88-vdW. That rate is an upper bound, and the pressure can be several powers of ten off, so any etching, onset or end of growth there is unsure.", "rev-vdW-DF2": 373.0, "r²SCAN+rVV10": 473.0, "RPBE": 473.0}, {"member": "IrCl3", "note": "In rev-vdW-DF2, if it is as volatile as IrI3, IrCl3's dose is over 10,000 times its vapour pressure at 50 to 600 °C, so it would probably just condense there. The model doesn't let it, so any growth there may be false.", "rev-vdW-DF2": 423.0, "r²SCAN+rVV10": 448.0, "RPBE": 473.0}, {"member": "IrCp(CO)2", "note": "None up to 923 K in RPBE. How much of it would form wasn't calculated. At 525 °C, in most or all of the last cycles, rev-vdW-DF2 favours solid C after IrCp(CO)2, by 1.23 eV an atom. The model keeps such atoms on top, for another dose to remove, so a real film may be less pure, or that solid. As the precursor lands, a ligand already lets go of much of its hold on the metal, so its binding includes that, and its first barriers aren't those of the whole molecule. Whether a search finds such a form is partly chance, and can make similar precursors' binding differ by over 2 eV. The precursor's carbon has no sink in the model's main runs, so any that stays shuts the face, and limits the growth by assumption. A lack of deposition by the precursor alone, or a window's upper end, is therefore no sign that it's stable. In the other limit, if its carbon can also become graphite with no barrier, which may be too easy, the precursor alone first goes on depositing at 450 °C in rev-vdW-DF2. Only bare C atoms and chains become graphite, so any other fragments can jam the face, and delay that by over 100 K. At 525 °C in rev-vdW-DF2 the cycles don't settle, but swing, and their mean is given. Such swings need the model's uniform layer, and may not be real.", "rev-vdW-DF2": 798.0, "r²SCAN+rVV10": 823.0}, {"member": "IrF6", "note": "None up to 923 K in RPBE. IrF4 leaves as fast as its vapour pressure in the model allows at 75 °C in r²SCAN+rVV10; 50 °C in optB88-vdW. That rate is an upper bound, and the pressure can be several powers of ten off, so any etching, onset or end of growth there is unsure. Up to 400 °C the film is etched as IrF4 in only some functionals (350 to 400 °C in RPBE), so that may be their error. Whether the film grows up to 400 °C in rev-vdW-DF2 is reversed if a metal atom can join or leave the film with one halogen, as at a kink.", "rev-vdW-DF2": 773.0, "r²SCAN+rVV10": 823.0}, {"member": "IrH(CO)4", "note": "The cycles already deposit from 373 K in r²SCAN+rVV10 (solid C), and only the favouring of that solid keeps this from counting. How much of it would form wasn't calculated. The precursor's carbon has no sink in the model's main runs, so any that stays shuts the face, and limits the growth by assumption. A lack of deposition by the precursor alone, or a window's upper end, is therefore no sign that it's stable. In the other limit, if its carbon can also become graphite with no barrier, which may be too easy, the precursor alone first goes on depositing at 75 °C in rev-vdW-DF2. Only bare C atoms and chains become graphite, so any other fragments can jam the face, and delay that by over 100 K. At 100 °C in r²SCAN+rVV10 the cycles don't settle, but swing, and their mean is given. Such swings need the model's uniform layer, and may not be real.", "rev-vdW-DF2": 348.0, "r²SCAN+rVV10": 873.0, "RPBE": 348.0}, {"member": "IrH(PF3)4", "note": "None up to 923 K in rev-vdW-DF2 and RPBE. How much of it would form wasn't calculated. Growth counts as self-limited at 400 to 425 °C in r²SCAN+rVV10; 225 to 275 °C in optB88-vdW, though it's unlimited at a lower temperature. Only thresholds tell the two apart, so it may still rise in step with the dose. ", "r²SCAN+rVV10": 523.0}]}, {"quantity": "the lowest temperature at which the precursor by itself goes on depositing its metal, or a carbide, nitride, oxide or phosphide of it, in K", "methods_and_checks": ["Our own mean-field simulations of thermal ALD on one face of the film, every 25 °C from 50 to 650 °C, with rate constants from plane-wave DFT: rev-vdW-DF2's structures and vibrations, and each functional's single points. Doses are 10 Pa of the precursor for 2 s and 100 Pa of each co-reactant for 10 s. optB88-vdW is close kin to rev-vdW-DF2, and RPBE has no dispersion, which can give a molecule a false barrier to landing. The model has only the film's own surface and buries free carbon only where a quantity says so, so it can miss the decomposition that ends a real window. It assumes that by-products never return, so that an uphill cycle can run, that a dose of Si or B limits itself, and that just one layer of a compound film can react in a cycle, and mixes freely. It also assumes that H and a co-reactant's own species don't crowd the precursor's, though in DFT's layers they do. Many windows rest on that, so a note gives rev-vdW-DF2's value with shared crowding where it differs. Each cycle has its own list of steps, whose choice can change a carbon-bearing precursor's growth hundreds of times, and decide whether there is any. A full layer can jam, since a step's products need their whole size in it, which can give a false lack of growth. Growth counts as the film's where it's near its composition, the precursor doesn't go on depositing with its residues, and no one foreign solid stays favoured, with over one atom a nm² of its foreign elements on the face, through all the doses (in unlimited growth, the precursor's) of the last cycle, or of most of the last ones where they swing. One usually is after some dose, so a real film may be impure. Growth doesn't count as self-limited where a longer dose of the precursor, or of a co-reactant with Al or Zn, was found to raise the deposit steeply, to several layers. All four functionals put every checked deposition from a halide, a carbonyl or RuO4 too far uphill, by about half of its enthalpy's mean size, so a lack of growth, or etching, may be false even where they agree. This model missed our pass mark against published processes (70% of each outcome right, and temperatures within 50 K, better than guessing their median and 75% in order). So did an earlier version, whose cases guided its changes. It ran at its own doses, on flat faces, and is fitted to no case, but wasn't built blind to any. Growth counted, self-limited or not, at any temperature that the paper tried, unless one foreign solid stayed favoured. The figures are rev-vdW-DF2's. Its new cases are too few for a pass. Of 6 processes that grew the metal, it grew it in 3, but all of those are just old cases with one more dose. In 6 that grew an oxide or a nitride, it grew no metal, but nothing else either. For 7 precursors, its temperatures of decomposition were a mean 219 K from the published ones (42% of the absolute temperature; +162 K with its sign), or 120 K (23%; +40 K) if their carbon can become graphite, against 85 K for guessing their median. Many of the published ones are only upper bounds, and one is disputed. On the old cases, which are no test of the changes, it grew the metal in 19 of the 24 that did (RPBE in 4, and rev-vdW-DF2 in 2 if every adsorbate crowds every other), and wrongly in 3 of the 11 that didn't. It was off by 78 K (16%; +58 K) in 18 lowest reported temperatures of growth, against 47 K for guessing, and by 267 K (50%; +255 K) in 8 of decomposition, or 126 K (24%; +37 K) with graphite, against 86 K. Temperatures outside 50 to 650 °C count as those ends, and without graphite 9 of the 15 precursors didn't decompose below 650 °C. Most of the processes that grew the metal burn the ligands of Ru, Rh or Ir, and none confirms the model's growth from a chloride, or of a silicide or an aluminide. The model also missed our pass mark on published processes for Co, Cu, Ni, Pt, W and four nitrides, with no silicide or aluminide among them. They were listed beforehand, but the model was then changed after runs on closely related cycles, and a few weren't calculated. In rev-vdW-DF2 it grew the metal in 13 of 15 that did (7 if every adsorbate crowds every other, and 4 in RPBE), though two of those were only a Cu precursor's own decomposition. The count stayed at 13 until more of nitrogen's steps were added, which made it 14, but that came after these results had been seen, so the gain is no test. It grew the metal in just 2 of 12 more that had been set aside as poorer tests. It grew a conducting nitride in 2 of 10 that did, and only from 450 °C. Of 28 that gave an oxide, another nitride or nothing, it wrongly grew the conductor in 11 (4 with that crowding), and nothing in 14. With O₂ or O₃ as the only co-reactant, all 12 processes of Co, Cu, Ni and W really gave oxides, but it gave the metal in 7. It was off by a mean 122 K (23% of the absolute temperature; +89 K with its sign) in 11 lowest reported temperatures of growth, most of all on the nitrides, against 79 K for guessing their median. In 11 temperatures of decomposition, many only bounds and none on Cu or Ni, it was off by 264 K (51%; +264 K), or 135 K (26%; +84 K) with graphite, against 66 K. Those figures count as 650 °C the 2 that didn't grow below that, and the 7 that didn't decompose (1 with graphite)."], "members": [{"member": "Ir(C2H4)2(acac)", "note": "No temperature can be given in RPBE. The precursor's carbon has no sink in the model's main runs, so any that stays shuts the face, and limits the growth by assumption. A lack of deposition by the precursor alone, or a window's upper end, is therefore no sign that it's stable. In the other limit, if its carbon can also become graphite with no barrier, which may be too easy, the precursor alone first goes on depositing at 150 °C in rev-vdW-DF2. Only bare C atoms and chains become graphite, so any other fragments can jam the face, and delay that by over 100 K.", "rev-vdW-DF2": 623.0, "r²SCAN+rVV10": 648.0, "optB88-vdW": 598.0}, {"member": "Ir(C2H4)2Cp", "note": "No temperature can be given in rev-vdW-DF2, r²SCAN+rVV10, optB88-vdW and RPBE. The precursor's carbon has no sink in the model's main runs, so any that stays shuts the face, and limits the growth by assumption. A lack of deposition by the precursor alone, or a window's upper end, is therefore no sign that it's stable. In the other limit, if its carbon can also become graphite with no barrier, which may be too easy, the precursor alone first goes on depositing at 400 °C in rev-vdW-DF2. Only bare C atoms and chains become graphite, so any other fragments can jam the face, and delay that by over 100 K."}, {"member": "Ir(CH2CHCH2)(CO)3", "note": "With shared crowding, 373 K. The precursor's carbon has no sink in the model's main runs, so any that stays shuts the face, and limits the growth by assumption. A lack of deposition by the precursor alone, or a window's upper end, is therefore no sign that it's stable. In the other limit, if its carbon can also become graphite with no barrier, which may be too easy, the precursor alone first goes on depositing at 75 °C in rev-vdW-DF2. Only bare C atoms and chains become graphite, so any other fragments can jam the face, and delay that by over 100 K.", "rev-vdW-DF2": 348.0, "r²SCAN+rVV10": 373.0, "optB88-vdW": 348.0, "RPBE": 473.0}, {"member": "Ir(CH2CHCH2)3", "note": "No temperature can be given in RPBE. With shared crowding, 623 K. As the precursor lands, a ligand already lets go of much of its hold on the metal, so its binding includes that, and its first barriers aren't those of the whole molecule. Whether a search finds such a form is partly chance, and can make similar precursors' binding differ by over 2 eV. The precursor's carbon has no sink in the model's main runs, so any that stays shuts the face, and limits the growth by assumption. A lack of deposition by the precursor alone, or a window's upper end, is therefore no sign that it's stable. Only bare C atoms and chains become graphite, so any other fragments can jam the face, and delay that by over 100 K.", "rev-vdW-DF2": 673.0, "r²SCAN+rVV10": 573.0, "optB88-vdW": 648.0}, {"member": "Ir(CH2CHCHCH2)Cp", "note": "No temperature can be given in RPBE. The precursor's carbon has no sink in the model's main runs, so any that stays shuts the face, and limits the growth by assumption. A lack of deposition by the precursor alone, or a window's upper end, is therefore no sign that it's stable. In the other limit, if its carbon can also become graphite with no barrier, which may be too easy, the precursor alone first goes on depositing at 475 °C in rev-vdW-DF2. Only bare C atoms and chains become graphite, so any other fragments can jam the face, and delay that by over 100 K.", "rev-vdW-DF2": 848.0, "r²SCAN+rVV10": 873.0, "optB88-vdW": 848.0}, {"member": "Ir(EtCp)(CO)2", "note": "No temperature can be given in r²SCAN+rVV10. With shared crowding, 373 K. At 575 °C in rev-vdW-DF2; 600 to 650 °C in r²SCAN+rVV10 the deposit rises in step with the precursor's dose, though the precursor alone deposits almost nothing. That run has only the shared steps, and may crowd the precursor's own O, N or Si differently, so either result may be false. As the precursor lands, a ligand already lets go of much of its hold on the metal, so its binding includes that, and its first barriers aren't those of the whole molecule. Whether a search finds such a form is partly chance, and can make similar precursors' binding differ by over 2 eV. The precursor's carbon has no sink in the model's main runs, so any that stays shuts the face, and limits the growth by assumption. A lack of deposition by the precursor alone, or a window's upper end, is therefore no sign that it's stable. In the other limit, if its carbon can also become graphite with no barrier, which may be too easy, the precursor alone first goes on depositing at 225 °C in rev-vdW-DF2. Only bare C atoms and chains become graphite, so any other fragments can jam the face, and delay that by over 100 K.", "rev-vdW-DF2": 523.0, "optB88-vdW": 473.0, "RPBE": 598.0}, {"member": "Ir(EtCp)(chd)", "note": "No temperature can be given in rev-vdW-DF2, r²SCAN+rVV10, optB88-vdW and RPBE. The precursor's carbon has no sink in the model's main runs, so any that stays shuts the face, and limits the growth by assumption. A lack of deposition by the precursor alone, or a window's upper end, is therefore no sign that it's stable. In the other limit, if its carbon can also become graphite with no barrier, which may be too easy, the precursor alone first goes on depositing at 350 °C in rev-vdW-DF2. Only bare C atoms and chains become graphite, so any other fragments can jam the face, and delay that by over 100 K."}, {"member": "Ir(EtCp)(cod)", "note": "No temperature can be given in rev-vdW-DF2, r²SCAN+rVV10, optB88-vdW and RPBE. The precursor's carbon has no sink in the model's main runs, so any that stays shuts the face, and limits the growth by assumption. A lack of deposition by the precursor alone, or a window's upper end, is therefore no sign that it's stable. In the other limit, if its carbon can also become graphite with no barrier, which may be too easy, the precursor alone first goes on depositing at 350 °C in rev-vdW-DF2. Only bare C atoms and chains become graphite, so any other fragments can jam the face, and delay that by over 100 K."}, {"member": "Ir(Me-amd)(CO)2", "note": "The precursor's carbon has no sink in the model's main runs, so any that stays shuts the face, and limits the growth by assumption. A lack of deposition by the precursor alone, or a window's upper end, is therefore no sign that it's stable. In the other limit, if its carbon can also become graphite with no barrier, which may be too easy, the precursor alone first goes on depositing at 175 °C in rev-vdW-DF2. Only bare C atoms and chains become graphite, so any other fragments can jam the face, and delay that by over 100 K.", "rev-vdW-DF2": 523.0, "r²SCAN+rVV10": 548.0, "optB88-vdW": 448.0, "RPBE": 473.0}, {"member": "Ir(MeCp)(chd)", "note": "No temperature can be given in rev-vdW-DF2, r²SCAN+rVV10, optB88-vdW and RPBE. The precursor's carbon has no sink in the model's main runs, so any that stays shuts the face, and limits the growth by assumption. A lack of deposition by the precursor alone, or a window's upper end, is therefore no sign that it's stable. In the other limit, if its carbon can also become graphite with no barrier, which may be too easy, the precursor alone first goes on depositing at 425 °C in rev-vdW-DF2. Only bare C atoms and chains become graphite, so any other fragments can jam the face, and delay that by over 100 K."}, {"member": "Ir(MeCp)(cod)", "note": "No temperature can be given in rev-vdW-DF2, r²SCAN+rVV10, optB88-vdW and RPBE. The precursor's carbon has no sink in the model's main runs, so any that stays shuts the face, and limits the growth by assumption. A lack of deposition by the precursor alone, or a window's upper end, is therefore no sign that it's stable. In the other limit, if its carbon can also become graphite with no barrier, which may be too easy, the precursor alone first goes on depositing at 400 °C in rev-vdW-DF2. Only bare C atoms and chains become graphite, so any other fragments can jam the face, and delay that by over 100 K."}, {"member": "Ir(acac)(CO)2", "note": "No temperature can be given in RPBE. The precursor's carbon has no sink in the model's main runs, so any that stays shuts the face, and limits the growth by assumption. A lack of deposition by the precursor alone, or a window's upper end, is therefore no sign that it's stable. In the other limit, if its carbon can also become graphite with no barrier, which may be too easy, the precursor alone first goes on depositing at 175 °C in rev-vdW-DF2. Only bare C atoms and chains become graphite, so any other fragments can jam the face, and delay that by over 100 K.", "rev-vdW-DF2": 573.0, "r²SCAN+rVV10": 598.0, "optB88-vdW": 573.0}, {"member": "Ir(acac)3", "note": "No temperature can be given in rev-vdW-DF2, r²SCAN+rVV10, optB88-vdW and RPBE. The precursor's carbon has no sink in the model's main runs, so any that stays shuts the face, and limits the growth by assumption. A lack of deposition by the precursor alone, or a window's upper end, is therefore no sign that it's stable. In the other limit, if its carbon can also become graphite with no barrier, which may be too easy, the precursor alone first goes on depositing at 225 °C in rev-vdW-DF2. Only bare C atoms and chains become graphite, so any other fragments can jam the face, and delay that by over 100 K."}, {"member": "Ir(cod)Cp", "note": "No temperature can be given in rev-vdW-DF2, r²SCAN+rVV10, optB88-vdW and RPBE. With shared crowding, 923 K. The precursor's carbon has no sink in the model's main runs, so any that stays shuts the face, and limits the growth by assumption. A lack of deposition by the precursor alone, or a window's upper end, is therefore no sign that it's stable. In the other limit, if its carbon can also become graphite with no barrier, which may be too easy, the precursor alone first goes on depositing at 450 °C in rev-vdW-DF2. Only bare C atoms and chains become graphite, so any other fragments can jam the face, and delay that by over 100 K."}, {"member": "Ir(hfac)(CO)2", "note": "No temperature can be given in rev-vdW-DF2, r²SCAN+rVV10, optB88-vdW and RPBE. The precursor's carbon has no sink in the model's main runs, so any that stays shuts the face, and limits the growth by assumption. A lack of deposition by the precursor alone, or a window's upper end, is therefore no sign that it's stable. In the other limit, if its carbon can also become graphite with no barrier, which may be too easy, the precursor alone still stops up to 650 °C in rev-vdW-DF2. Other residues, or fragments that don't reach bare C, can still shut the face, so that is no sign of stability either."}, {"member": "IrCl(CO)3", "note": "The precursor's carbon has no sink in the model's main runs, so any that stays shuts the face, and limits the growth by assumption. A lack of deposition by the precursor alone, or a window's upper end, is therefore no sign that it's stable. Only bare C atoms and chains become graphite, so any other fragments can jam the face, and delay that by over 100 K. IrCl3 (which is assumed to be as volatile as IrI3) leaves as fast as its vapour pressure in the model allows at 525 to 600 °C in rev-vdW-DF2; 575 to 650 °C in r²SCAN+rVV10; 550 to 650 °C in optB88-vdW. That rate is an upper bound, and the pressure can be several powers of ten off, so any etching, onset or end of growth there is unsure.", "rev-vdW-DF2": 473.0, "r²SCAN+rVV10": 523.0, "optB88-vdW": 498.0, "RPBE": 498.0}, {"member": "IrCl3", "note": "In rev-vdW-DF2, if it is as volatile as IrI3, IrCl3's dose is over 10,000 times its vapour pressure at 50 to 600 °C, so it would probably just condense there. The model doesn't let it, so any growth there may be false.", "rev-vdW-DF2": 498.0, "r²SCAN+rVV10": 548.0, "optB88-vdW": 498.0, "RPBE": 498.0}, {"member": "IrCp(CO)2", "note": "No temperature can be given in rev-vdW-DF2, r²SCAN+rVV10, optB88-vdW and RPBE. As the precursor lands, a ligand already lets go of much of its hold on the metal, so its binding includes that, and its first barriers aren't those of the whole molecule. Whether a search finds such a form is partly chance, and can make similar precursors' binding differ by over 2 eV. The precursor's carbon has no sink in the model's main runs, so any that stays shuts the face, and limits the growth by assumption. A lack of deposition by the precursor alone, or a window's upper end, is therefore no sign that it's stable. In the other limit, if its carbon can also become graphite with no barrier, which may be too easy, the precursor alone first goes on depositing at 450 °C in rev-vdW-DF2. Only bare C atoms and chains become graphite, so any other fragments can jam the face, and delay that by over 100 K."}, {"member": "IrF6", "note": "None up to 923 K in rev-vdW-DF2, r²SCAN+rVV10, optB88-vdW and RPBE."}, {"member": "IrH(CO)4", "note": "With shared crowding, 373 K. The precursor's carbon has no sink in the model's main runs, so any that stays shuts the face, and limits the growth by assumption. A lack of deposition by the precursor alone, or a window's upper end, is therefore no sign that it's stable. In the other limit, if its carbon can also become graphite with no barrier, which may be too easy, the precursor alone first goes on depositing at 75 °C in rev-vdW-DF2. Only bare C atoms and chains become graphite, so any other fragments can jam the face, and delay that by over 100 K.", "rev-vdW-DF2": 348.0, "r²SCAN+rVV10": 373.0, "optB88-vdW": 348.0, "RPBE": 348.0}, {"member": "IrH(PF3)4", "note": "None up to 923 K in rev-vdW-DF2 and RPBE.", "r²SCAN+rVV10": 373.0, "optB88-vdW": 448.0}], "agreement": {"margin": 25.0, "all methods but RPBE": {"on_each_member's_sign": {"agree": 11, "disagree": 0}, "on_each_pair's_order": {"agree": 39, "disagree": 2, "too_close_to_tell": 13}}, "all methods": {"on_each_member's_sign": {"agree": 11, "disagree": 0}, "on_each_pair's_order": {"agree": 36, "disagree": 2, "too_close_to_tell": 16}}, "rev-vdW-DF2 against optB88-vdW": {"on_each_member's_sign": {"agree": 10, "disagree": 0}, "on_each_pair's_order": {"agree": 37, "disagree": 1, "too_close_to_tell": 7}, "mean_difference": 15.0, "mean_absolute_difference_as_percent_of_the_mean_size": 3.8, "mean_absolute_difference_in_changes_between_members_as_percent_of_their_mean_size": 19.0}, "r²SCAN+rVV10 against optB88-vdW": {"on_each_member's_sign": {"agree": 10, "disagree": 0}, "on_each_pair's_order": {"agree": 33, "disagree": 1, "too_close_to_tell": 11}, "mean_difference": 17.5, "mean_absolute_difference_as_percent_of_the_mean_size": 9.0, "mean_absolute_difference_in_changes_between_members_as_percent_of_their_mean_size": 33.3}, "RPBE against optB88-vdW": {"on_each_member's_sign": {"agree": 6, "disagree": 0}, "on_each_pair's_order": {"agree": 5, "disagree": 0, "too_close_to_tell": 10}, "mean_difference": 45.8, "mean_absolute_difference_as_percent_of_the_mean_size": 10.5, "mean_absolute_difference_in_changes_between_members_as_percent_of_their_mean_size": 83.7}}}, {"quantity": "the lowest temperature at which one dose of the precursor by itself leaves a C atom a nm² in broken ligands, in K", "methods_and_checks": ["Our own mean-field simulations of thermal ALD on one face of the film, every 25 °C from 50 to 650 °C, with rate constants from plane-wave DFT: rev-vdW-DF2's structures and vibrations, and each functional's single points. Doses are 10 Pa of the precursor for 2 s and 100 Pa of each co-reactant for 10 s. optB88-vdW is close kin to rev-vdW-DF2, and RPBE has no dispersion, which can give a molecule a false barrier to landing. The model has only the film's own surface and buries free carbon only where a quantity says so, so it can miss the decomposition that ends a real window. It assumes that by-products never return, so that an uphill cycle can run, that a dose of Si or B limits itself, and that just one layer of a compound film can react in a cycle, and mixes freely. It also assumes that H and a co-reactant's own species don't crowd the precursor's, though in DFT's layers they do. Many windows rest on that, so a note gives rev-vdW-DF2's value with shared crowding where it differs. Each cycle has its own list of steps, whose choice can change a carbon-bearing precursor's growth hundreds of times, and decide whether there is any. A full layer can jam, since a step's products need their whole size in it, which can give a false lack of growth. Growth counts as the film's where it's near its composition, the precursor doesn't go on depositing with its residues, and no one foreign solid stays favoured, with over one atom a nm² of its foreign elements on the face, through all the doses (in unlimited growth, the precursor's) of the last cycle, or of most of the last ones where they swing. One usually is after some dose, so a real film may be impure. Growth doesn't count as self-limited where a longer dose of the precursor, or of a co-reactant with Al or Zn, was found to raise the deposit steeply, to several layers. All four functionals put every checked deposition from a halide, a carbonyl or RuO4 too far uphill, by about half of its enthalpy's mean size, so a lack of growth, or etching, may be false even where they agree. This model missed our pass mark against published processes (70% of each outcome right, and temperatures within 50 K, better than guessing their median and 75% in order). So did an earlier version, whose cases guided its changes. It ran at its own doses, on flat faces, and is fitted to no case, but wasn't built blind to any. Growth counted, self-limited or not, at any temperature that the paper tried, unless one foreign solid stayed favoured. The figures are rev-vdW-DF2's. Its new cases are too few for a pass. Of 6 processes that grew the metal, it grew it in 3, but all of those are just old cases with one more dose. In 6 that grew an oxide or a nitride, it grew no metal, but nothing else either. For 7 precursors, its temperatures of decomposition were a mean 219 K from the published ones (42% of the absolute temperature; +162 K with its sign), or 120 K (23%; +40 K) if their carbon can become graphite, against 85 K for guessing their median. Many of the published ones are only upper bounds, and one is disputed. On the old cases, which are no test of the changes, it grew the metal in 19 of the 24 that did (RPBE in 4, and rev-vdW-DF2 in 2 if every adsorbate crowds every other), and wrongly in 3 of the 11 that didn't. It was off by 78 K (16%; +58 K) in 18 lowest reported temperatures of growth, against 47 K for guessing, and by 267 K (50%; +255 K) in 8 of decomposition, or 126 K (24%; +37 K) with graphite, against 86 K. Temperatures outside 50 to 650 °C count as those ends, and without graphite 9 of the 15 precursors didn't decompose below 650 °C. Most of the processes that grew the metal burn the ligands of Ru, Rh or Ir, and none confirms the model's growth from a chloride, or of a silicide or an aluminide. The model also missed our pass mark on published processes for Co, Cu, Ni, Pt, W and four nitrides, with no silicide or aluminide among them. They were listed beforehand, but the model was then changed after runs on closely related cycles, and a few weren't calculated. In rev-vdW-DF2 it grew the metal in 13 of 15 that did (7 if every adsorbate crowds every other, and 4 in RPBE), though two of those were only a Cu precursor's own decomposition. The count stayed at 13 until more of nitrogen's steps were added, which made it 14, but that came after these results had been seen, so the gain is no test. It grew the metal in just 2 of 12 more that had been set aside as poorer tests. It grew a conducting nitride in 2 of 10 that did, and only from 450 °C. Of 28 that gave an oxide, another nitride or nothing, it wrongly grew the conductor in 11 (4 with that crowding), and nothing in 14. With O₂ or O₃ as the only co-reactant, all 12 processes of Co, Cu, Ni and W really gave oxides, but it gave the metal in 7. It was off by a mean 122 K (23% of the absolute temperature; +89 K with its sign) in 11 lowest reported temperatures of growth, most of all on the nitrides, against 79 K for guessing their median. In 11 temperatures of decomposition, many only bounds and none on Cu or Ni, it was off by 264 K (51%; +264 K), or 135 K (26%; +84 K) with graphite, against 66 K. Those figures count as 650 °C the 2 that didn't grow below that, and the 7 that didn't decompose (1 with graphite)."], "members": [{"member": "Ir(C2H4)2(acac)", "note": "None up to 923 K in RPBE. Perhaps lower in rev-vdW-DF2, r²SCAN+rVV10 and optB88-vdW. The precursor's carbon has no sink in the model's main runs, so any that stays shuts the face, and limits the growth by assumption. A lack of deposition by the precursor alone, or a window's upper end, is therefore no sign that it's stable. In the other limit, if its carbon can also become graphite with no barrier, which may be too easy, the precursor alone first goes on depositing at 150 °C in rev-vdW-DF2. Only bare C atoms and chains become graphite, so any other fragments can jam the face, and delay that by over 100 K."}, {"member": "Ir(C2H4)2Cp", "note": "None up to 923 K in RPBE. Perhaps lower in rev-vdW-DF2, r²SCAN+rVV10 and optB88-vdW. The precursor's carbon has no sink in the model's main runs, so any that stays shuts the face, and limits the growth by assumption. A lack of deposition by the precursor alone, or a window's upper end, is therefore no sign that it's stable. In the other limit, if its carbon can also become graphite with no barrier, which may be too easy, the precursor alone first goes on depositing at 400 °C in rev-vdW-DF2. Only bare C atoms and chains become graphite, so any other fragments can jam the face, and delay that by over 100 K."}, {"member": "Ir(CH2CHCH2)(CO)3", "note": "Perhaps lower in rev-vdW-DF2, r²SCAN+rVV10 and optB88-vdW. The precursor's carbon has no sink in the model's main runs, so any that stays shuts the face, and limits the growth by assumption. A lack of deposition by the precursor alone, or a window's upper end, is therefore no sign that it's stable. In the other limit, if its carbon can also become graphite with no barrier, which may be too easy, the precursor alone first goes on depositing at 75 °C in rev-vdW-DF2. Only bare C atoms and chains become graphite, so any other fragments can jam the face, and delay that by over 100 K.", "RPBE": 498.0}, {"member": "Ir(CH2CHCH2)3", "note": "None up to 923 K in RPBE. Perhaps lower in rev-vdW-DF2, r²SCAN+rVV10 and optB88-vdW. As the precursor lands, a ligand already lets go of much of its hold on the metal, so its binding includes that, and its first barriers aren't those of the whole molecule. Whether a search finds such a form is partly chance, and can make similar precursors' binding differ by over 2 eV. The precursor's carbon has no sink in the model's main runs, so any that stays shuts the face, and limits the growth by assumption. A lack of deposition by the precursor alone, or a window's upper end, is therefore no sign that it's stable. Only bare C atoms and chains become graphite, so any other fragments can jam the face, and delay that by over 100 K."}, {"member": "Ir(CH2CHCHCH2)Cp", "note": "None up to 923 K in RPBE. Perhaps lower in rev-vdW-DF2, r²SCAN+rVV10 and optB88-vdW. The precursor's carbon has no sink in the model's main runs, so any that stays shuts the face, and limits the growth by assumption. A lack of deposition by the precursor alone, or a window's upper end, is therefore no sign that it's stable. In the other limit, if its carbon can also become graphite with no barrier, which may be too easy, the precursor alone first goes on depositing at 475 °C in rev-vdW-DF2. Only bare C atoms and chains become graphite, so any other fragments can jam the face, and delay that by over 100 K."}, {"member": "Ir(EtCp)(CO)2", "note": "Perhaps lower in rev-vdW-DF2, r²SCAN+rVV10 and optB88-vdW. At 575 °C in rev-vdW-DF2; 600 to 650 °C in r²SCAN+rVV10 the deposit rises in step with the precursor's dose, though the precursor alone deposits almost nothing. That run has only the shared steps, and may crowd the precursor's own O, N or Si differently, so either result may be false. As the precursor lands, a ligand already lets go of much of its hold on the metal, so its binding includes that, and its first barriers aren't those of the whole molecule. Whether a search finds such a form is partly chance, and can make similar precursors' binding differ by over 2 eV. The precursor's carbon has no sink in the model's main runs, so any that stays shuts the face, and limits the growth by assumption. A lack of deposition by the precursor alone, or a window's upper end, is therefore no sign that it's stable. In the other limit, if its carbon can also become graphite with no barrier, which may be too easy, the precursor alone first goes on depositing at 225 °C in rev-vdW-DF2. Only bare C atoms and chains become graphite, so any other fragments can jam the face, and delay that by over 100 K.", "RPBE": 523.0}, {"member": "Ir(EtCp)(chd)", "note": "None up to 923 K in RPBE. Perhaps lower in rev-vdW-DF2, r²SCAN+rVV10 and optB88-vdW. The precursor's carbon has no sink in the model's main runs, so any that stays shuts the face, and limits the growth by assumption. A lack of deposition by the precursor alone, or a window's upper end, is therefore no sign that it's stable. In the other limit, if its carbon can also become graphite with no barrier, which may be too easy, the precursor alone first goes on depositing at 350 °C in rev-vdW-DF2. Only bare C atoms and chains become graphite, so any other fragments can jam the face, and delay that by over 100 K."}, {"member": "Ir(EtCp)(cod)", "note": "None up to 923 K in RPBE. Perhaps lower in rev-vdW-DF2, r²SCAN+rVV10 and optB88-vdW. The precursor's carbon has no sink in the model's main runs, so any that stays shuts the face, and limits the growth by assumption. A lack of deposition by the precursor alone, or a window's upper end, is therefore no sign that it's stable. In the other limit, if its carbon can also become graphite with no barrier, which may be too easy, the precursor alone first goes on depositing at 350 °C in rev-vdW-DF2. Only bare C atoms and chains become graphite, so any other fragments can jam the face, and delay that by over 100 K."}, {"member": "Ir(Me-amd)(CO)2", "note": "Perhaps lower in rev-vdW-DF2, r²SCAN+rVV10 and optB88-vdW. The precursor's carbon has no sink in the model's main runs, so any that stays shuts the face, and limits the growth by assumption. A lack of deposition by the precursor alone, or a window's upper end, is therefore no sign that it's stable. In the other limit, if its carbon can also become graphite with no barrier, which may be too easy, the precursor alone first goes on depositing at 175 °C in rev-vdW-DF2. Only bare C atoms and chains become graphite, so any other fragments can jam the face, and delay that by over 100 K.", "RPBE": 448.0}, {"member": "Ir(MeCp)(chd)", "note": "None up to 923 K in RPBE. Perhaps lower in rev-vdW-DF2, r²SCAN+rVV10 and optB88-vdW. The precursor's carbon has no sink in the model's main runs, so any that stays shuts the face, and limits the growth by assumption. A lack of deposition by the precursor alone, or a window's upper end, is therefore no sign that it's stable. In the other limit, if its carbon can also become graphite with no barrier, which may be too easy, the precursor alone first goes on depositing at 425 °C in rev-vdW-DF2. Only bare C atoms and chains become graphite, so any other fragments can jam the face, and delay that by over 100 K."}, {"member": "Ir(MeCp)(cod)", "note": "None up to 923 K in RPBE. Perhaps lower in rev-vdW-DF2, r²SCAN+rVV10 and optB88-vdW. The precursor's carbon has no sink in the model's main runs, so any that stays shuts the face, and limits the growth by assumption. A lack of deposition by the precursor alone, or a window's upper end, is therefore no sign that it's stable. In the other limit, if its carbon can also become graphite with no barrier, which may be too easy, the precursor alone first goes on depositing at 400 °C in rev-vdW-DF2. Only bare C atoms and chains become graphite, so any other fragments can jam the face, and delay that by over 100 K."}, {"member": "Ir(acac)(CO)2", "note": "None up to 923 K in RPBE. Perhaps lower in rev-vdW-DF2, r²SCAN+rVV10 and optB88-vdW. The precursor's carbon has no sink in the model's main runs, so any that stays shuts the face, and limits the growth by assumption. A lack of deposition by the precursor alone, or a window's upper end, is therefore no sign that it's stable. In the other limit, if its carbon can also become graphite with no barrier, which may be too easy, the precursor alone first goes on depositing at 175 °C in rev-vdW-DF2. Only bare C atoms and chains become graphite, so any other fragments can jam the face, and delay that by over 100 K."}, {"member": "Ir(acac)3", "note": "None up to 923 K in RPBE. Perhaps lower in rev-vdW-DF2, r²SCAN+rVV10 and optB88-vdW. The precursor's carbon has no sink in the model's main runs, so any that stays shuts the face, and limits the growth by assumption. A lack of deposition by the precursor alone, or a window's upper end, is therefore no sign that it's stable. In the other limit, if its carbon can also become graphite with no barrier, which may be too easy, the precursor alone first goes on depositing at 225 °C in rev-vdW-DF2. Only bare C atoms and chains become graphite, so any other fragments can jam the face, and delay that by over 100 K."}, {"member": "Ir(cod)Cp", "note": "None up to 923 K in RPBE. Perhaps lower in rev-vdW-DF2, r²SCAN+rVV10 and optB88-vdW. The precursor's carbon has no sink in the model's main runs, so any that stays shuts the face, and limits the growth by assumption. A lack of deposition by the precursor alone, or a window's upper end, is therefore no sign that it's stable. In the other limit, if its carbon can also become graphite with no barrier, which may be too easy, the precursor alone first goes on depositing at 450 °C in rev-vdW-DF2. Only bare C atoms and chains become graphite, so any other fragments can jam the face, and delay that by over 100 K."}, {"member": "Ir(hfac)(CO)2", "note": "None up to 923 K in RPBE. Perhaps lower in rev-vdW-DF2, r²SCAN+rVV10 and optB88-vdW. The precursor's carbon has no sink in the model's main runs, so any that stays shuts the face, and limits the growth by assumption. A lack of deposition by the precursor alone, or a window's upper end, is therefore no sign that it's stable. In the other limit, if its carbon can also become graphite with no barrier, which may be too easy, the precursor alone still stops up to 650 °C in rev-vdW-DF2. Other residues, or fragments that don't reach bare C, can still shut the face, so that is no sign of stability either."}, {"member": "IrCl(CO)3", "note": "None up to 923 K in rev-vdW-DF2, r²SCAN+rVV10, optB88-vdW and RPBE. The precursor's carbon has no sink in the model's main runs, so any that stays shuts the face, and limits the growth by assumption. A lack of deposition by the precursor alone, or a window's upper end, is therefore no sign that it's stable. Only bare C atoms and chains become graphite, so any other fragments can jam the face, and delay that by over 100 K. IrCl3 (which is assumed to be as volatile as IrI3) leaves as fast as its vapour pressure in the model allows at 525 to 600 °C in rev-vdW-DF2; 575 to 650 °C in r²SCAN+rVV10; 550 to 650 °C in optB88-vdW. That rate is an upper bound, and the pressure can be several powers of ten off, so any etching, onset or end of growth there is unsure."}, {"member": "IrCp(CO)2", "note": "Perhaps lower in rev-vdW-DF2, r²SCAN+rVV10 and optB88-vdW. With shared crowding, 373 K. As the precursor lands, a ligand already lets go of much of its hold on the metal, so its binding includes that, and its first barriers aren't those of the whole molecule. Whether a search finds such a form is partly chance, and can make similar precursors' binding differ by over 2 eV. The precursor's carbon has no sink in the model's main runs, so any that stays shuts the face, and limits the growth by assumption. A lack of deposition by the precursor alone, or a window's upper end, is therefore no sign that it's stable. In the other limit, if its carbon can also become graphite with no barrier, which may be too easy, the precursor alone first goes on depositing at 450 °C in rev-vdW-DF2. Only bare C atoms and chains become graphite, so any other fragments can jam the face, and delay that by over 100 K.", "RPBE": 598.0}, {"member": "IrH(CO)4", "note": "None up to 923 K in rev-vdW-DF2, r²SCAN+rVV10, optB88-vdW and RPBE. The precursor's carbon has no sink in the model's main runs, so any that stays shuts the face, and limits the growth by assumption. A lack of deposition by the precursor alone, or a window's upper end, is therefore no sign that it's stable. In the other limit, if its carbon can also become graphite with no barrier, which may be too easy, the precursor alone first goes on depositing at 75 °C in rev-vdW-DF2. Only bare C atoms and chains become graphite, so any other fragments can jam the face, and delay that by over 100 K."}]}, {"quantity": "the lowest temperature at which the precursor by itself goes on depositing if its carbon can also become graphite with no barrier, in K", "methods_and_checks": ["Our own mean-field simulations of thermal ALD on one face of the film, every 25 °C from 50 to 650 °C, with rate constants from plane-wave DFT: rev-vdW-DF2's structures and vibrations, and each functional's single points. Doses are 10 Pa of the precursor for 2 s and 100 Pa of each co-reactant for 10 s. optB88-vdW is close kin to rev-vdW-DF2, and RPBE has no dispersion, which can give a molecule a false barrier to landing. The model has only the film's own surface and buries free carbon only where a quantity says so, so it can miss the decomposition that ends a real window. It assumes that by-products never return, so that an uphill cycle can run, that a dose of Si or B limits itself, and that just one layer of a compound film can react in a cycle, and mixes freely. It also assumes that H and a co-reactant's own species don't crowd the precursor's, though in DFT's layers they do. Many windows rest on that, so a note gives rev-vdW-DF2's value with shared crowding where it differs. Each cycle has its own list of steps, whose choice can change a carbon-bearing precursor's growth hundreds of times, and decide whether there is any. A full layer can jam, since a step's products need their whole size in it, which can give a false lack of growth. Growth counts as the film's where it's near its composition, the precursor doesn't go on depositing with its residues, and no one foreign solid stays favoured, with over one atom a nm² of its foreign elements on the face, through all the doses (in unlimited growth, the precursor's) of the last cycle, or of most of the last ones where they swing. One usually is after some dose, so a real film may be impure. Growth doesn't count as self-limited where a longer dose of the precursor, or of a co-reactant with Al or Zn, was found to raise the deposit steeply, to several layers. All four functionals put every checked deposition from a halide, a carbonyl or RuO4 too far uphill, by about half of its enthalpy's mean size, so a lack of growth, or etching, may be false even where they agree. This model missed our pass mark against published processes (70% of each outcome right, and temperatures within 50 K, better than guessing their median and 75% in order). So did an earlier version, whose cases guided its changes. It ran at its own doses, on flat faces, and is fitted to no case, but wasn't built blind to any. Growth counted, self-limited or not, at any temperature that the paper tried, unless one foreign solid stayed favoured. The figures are rev-vdW-DF2's. Its new cases are too few for a pass. Of 6 processes that grew the metal, it grew it in 3, but all of those are just old cases with one more dose. In 6 that grew an oxide or a nitride, it grew no metal, but nothing else either. For 7 precursors, its temperatures of decomposition were a mean 219 K from the published ones (42% of the absolute temperature; +162 K with its sign), or 120 K (23%; +40 K) if their carbon can become graphite, against 85 K for guessing their median. Many of the published ones are only upper bounds, and one is disputed. On the old cases, which are no test of the changes, it grew the metal in 19 of the 24 that did (RPBE in 4, and rev-vdW-DF2 in 2 if every adsorbate crowds every other), and wrongly in 3 of the 11 that didn't. It was off by 78 K (16%; +58 K) in 18 lowest reported temperatures of growth, against 47 K for guessing, and by 267 K (50%; +255 K) in 8 of decomposition, or 126 K (24%; +37 K) with graphite, against 86 K. Temperatures outside 50 to 650 °C count as those ends, and without graphite 9 of the 15 precursors didn't decompose below 650 °C. Most of the processes that grew the metal burn the ligands of Ru, Rh or Ir, and none confirms the model's growth from a chloride, or of a silicide or an aluminide. The model also missed our pass mark on published processes for Co, Cu, Ni, Pt, W and four nitrides, with no silicide or aluminide among them. They were listed beforehand, but the model was then changed after runs on closely related cycles, and a few weren't calculated. In rev-vdW-DF2 it grew the metal in 13 of 15 that did (7 if every adsorbate crowds every other, and 4 in RPBE), though two of those were only a Cu precursor's own decomposition. The count stayed at 13 until more of nitrogen's steps were added, which made it 14, but that came after these results had been seen, so the gain is no test. It grew the metal in just 2 of 12 more that had been set aside as poorer tests. It grew a conducting nitride in 2 of 10 that did, and only from 450 °C. Of 28 that gave an oxide, another nitride or nothing, it wrongly grew the conductor in 11 (4 with that crowding), and nothing in 14. With O₂ or O₃ as the only co-reactant, all 12 processes of Co, Cu, Ni and W really gave oxides, but it gave the metal in 7. It was off by a mean 122 K (23% of the absolute temperature; +89 K with its sign) in 11 lowest reported temperatures of growth, most of all on the nitrides, against 79 K for guessing their median. In 11 temperatures of decomposition, many only bounds and none on Cu or Ni, it was off by 264 K (51%; +264 K), or 135 K (26%; +84 K) with graphite, against 66 K. Those figures count as 650 °C the 2 that didn't grow below that, and the 7 that didn't decompose (1 with graphite)."], "members": [{"member": "Ir(C2H4)2(acac)", "note": "No temperature can be given in RPBE. With shared crowding, 448 K. The precursor's carbon has no sink in the model's main runs, so any that stays shuts the face, and limits the growth by assumption. A lack of deposition by the precursor alone, or a window's upper end, is therefore no sign that it's stable. In the other limit, if its carbon can also become graphite with no barrier, which may be too easy, the precursor alone first goes on depositing at 150 °C in rev-vdW-DF2. Only bare C atoms and chains become graphite, so any other fragments can jam the face, and delay that by over 100 K.", "rev-vdW-DF2": 423.0, "r²SCAN+rVV10": 473.0, "optB88-vdW": 423.0}, {"member": "Ir(C2H4)2Cp", "note": "No temperature can be given in RPBE. The precursor's carbon has no sink in the model's main runs, so any that stays shuts the face, and limits the growth by assumption. A lack of deposition by the precursor alone, or a window's upper end, is therefore no sign that it's stable. In the other limit, if its carbon can also become graphite with no barrier, which may be too easy, the precursor alone first goes on depositing at 400 °C in rev-vdW-DF2. Only bare C atoms and chains become graphite, so any other fragments can jam the face, and delay that by over 100 K.", "rev-vdW-DF2": 673.0, "r²SCAN+rVV10": 698.0, "optB88-vdW": 673.0}, {"member": "Ir(CH2CHCH2)(CO)3", "note": "With shared crowding, 373 K. The precursor's carbon has no sink in the model's main runs, so any that stays shuts the face, and limits the growth by assumption. A lack of deposition by the precursor alone, or a window's upper end, is therefore no sign that it's stable. In the other limit, if its carbon can also become graphite with no barrier, which may be too easy, the precursor alone first goes on depositing at 75 °C in rev-vdW-DF2. Only bare C atoms and chains become graphite, so any other fragments can jam the face, and delay that by over 100 K.", "rev-vdW-DF2": 348.0, "r²SCAN+rVV10": 373.0, "optB88-vdW": 348.0, "RPBE": 473.0}, {"member": "Ir(CH2CHCH2)3", "note": "No temperature can be given in RPBE. As the precursor lands, a ligand already lets go of much of its hold on the metal, so its binding includes that, and its first barriers aren't those of the whole molecule. Whether a search finds such a form is partly chance, and can make similar precursors' binding differ by over 2 eV. The precursor's carbon has no sink in the model's main runs, so any that stays shuts the face, and limits the growth by assumption. A lack of deposition by the precursor alone, or a window's upper end, is therefore no sign that it's stable. Only bare C atoms and chains become graphite, so any other fragments can jam the face, and delay that by over 100 K.", "rev-vdW-DF2": 473.0, "r²SCAN+rVV10": 523.0, "optB88-vdW": 473.0}, {"member": "Ir(CH2CHCHCH2)Cp", "note": "No temperature can be given in RPBE. The precursor's carbon has no sink in the model's main runs, so any that stays shuts the face, and limits the growth by assumption. A lack of deposition by the precursor alone, or a window's upper end, is therefore no sign that it's stable. In the other limit, if its carbon can also become graphite with no barrier, which may be too easy, the precursor alone first goes on depositing at 475 °C in rev-vdW-DF2. Only bare C atoms and chains become graphite, so any other fragments can jam the face, and delay that by over 100 K.", "rev-vdW-DF2": 748.0, "r²SCAN+rVV10": 773.0, "optB88-vdW": 748.0}, {"member": "Ir(EtCp)(CO)2", "note": "With shared crowding, 373 K. At 575 °C in rev-vdW-DF2; 600 to 650 °C in r²SCAN+rVV10 the deposit rises in step with the precursor's dose, though the precursor alone deposits almost nothing. That run has only the shared steps, and may crowd the precursor's own O, N or Si differently, so either result may be false. As the precursor lands, a ligand already lets go of much of its hold on the metal, so its binding includes that, and its first barriers aren't those of the whole molecule. Whether a search finds such a form is partly chance, and can make similar precursors' binding differ by over 2 eV. The precursor's carbon has no sink in the model's main runs, so any that stays shuts the face, and limits the growth by assumption. A lack of deposition by the precursor alone, or a window's upper end, is therefore no sign that it's stable. In the other limit, if its carbon can also become graphite with no barrier, which may be too easy, the precursor alone first goes on depositing at 225 °C in rev-vdW-DF2. Only bare C atoms and chains become graphite, so any other fragments can jam the face, and delay that by over 100 K.", "rev-vdW-DF2": 498.0, "r²SCAN+rVV10": 573.0, "optB88-vdW": 473.0, "RPBE": 598.0}, {"member": "Ir(EtCp)(chd)", "note": "No temperature can be given in RPBE. The precursor's carbon has no sink in the model's main runs, so any that stays shuts the face, and limits the growth by assumption. A lack of deposition by the precursor alone, or a window's upper end, is therefore no sign that it's stable. In the other limit, if its carbon can also become graphite with no barrier, which may be too easy, the precursor alone first goes on depositing at 350 °C in rev-vdW-DF2. Only bare C atoms and chains become graphite, so any other fragments can jam the face, and delay that by over 100 K.", "rev-vdW-DF2": 623.0, "r²SCAN+rVV10": 673.0, "optB88-vdW": 623.0}, {"member": "Ir(EtCp)(cod)", "note": "No temperature can be given in RPBE. The precursor's carbon has no sink in the model's main runs, so any that stays shuts the face, and limits the growth by assumption. A lack of deposition by the precursor alone, or a window's upper end, is therefore no sign that it's stable. In the other limit, if its carbon can also become graphite with no barrier, which may be too easy, the precursor alone first goes on depositing at 350 °C in rev-vdW-DF2. Only bare C atoms and chains become graphite, so any other fragments can jam the face, and delay that by over 100 K.", "rev-vdW-DF2": 623.0, "r²SCAN+rVV10": 698.0, "optB88-vdW": 623.0}, {"member": "Ir(Me-amd)(CO)2", "note": "The precursor's carbon has no sink in the model's main runs, so any that stays shuts the face, and limits the growth by assumption. A lack of deposition by the precursor alone, or a window's upper end, is therefore no sign that it's stable. In the other limit, if its carbon can also become graphite with no barrier, which may be too easy, the precursor alone first goes on depositing at 175 °C in rev-vdW-DF2. Only bare C atoms and chains become graphite, so any other fragments can jam the face, and delay that by over 100 K.", "rev-vdW-DF2": 448.0, "r²SCAN+rVV10": 498.0, "optB88-vdW": 448.0, "RPBE": 473.0}, {"member": "Ir(MeCp)(chd)", "note": "No temperature can be given in RPBE. With shared crowding, 673 K. The precursor's carbon has no sink in the model's main runs, so any that stays shuts the face, and limits the growth by assumption. A lack of deposition by the precursor alone, or a window's upper end, is therefore no sign that it's stable. In the other limit, if its carbon can also become graphite with no barrier, which may be too easy, the precursor alone first goes on depositing at 425 °C in rev-vdW-DF2. Only bare C atoms and chains become graphite, so any other fragments can jam the face, and delay that by over 100 K.", "rev-vdW-DF2": 698.0, "r²SCAN+rVV10": 748.0, "optB88-vdW": 673.0}, {"member": "Ir(MeCp)(cod)", "note": "No temperature can be given in RPBE. With shared crowding, 648 K. The precursor's carbon has no sink in the model's main runs, so any that stays shuts the face, and limits the growth by assumption. A lack of deposition by the precursor alone, or a window's upper end, is therefore no sign that it's stable. In the other limit, if its carbon can also become graphite with no barrier, which may be too easy, the precursor alone first goes on depositing at 400 °C in rev-vdW-DF2. Only bare C atoms and chains become graphite, so any other fragments can jam the face, and delay that by over 100 K.", "rev-vdW-DF2": 673.0, "r²SCAN+rVV10": 673.0, "optB88-vdW": 773.0}, {"member": "Ir(acac)(CO)2", "note": "The precursor's carbon has no sink in the model's main runs, so any that stays shuts the face, and limits the growth by assumption. A lack of deposition by the precursor alone, or a window's upper end, is therefore no sign that it's stable. In the other limit, if its carbon can also become graphite with no barrier, which may be too easy, the precursor alone first goes on depositing at 175 °C in rev-vdW-DF2. Only bare C atoms and chains become graphite, so any other fragments can jam the face, and delay that by over 100 K.", "rev-vdW-DF2": 448.0, "r²SCAN+rVV10": 473.0, "optB88-vdW": 448.0, "RPBE": 523.0}, {"member": "Ir(acac)3", "note": "No temperature can be given in RPBE. The precursor's carbon has no sink in the model's main runs, so any that stays shuts the face, and limits the growth by assumption. A lack of deposition by the precursor alone, or a window's upper end, is therefore no sign that it's stable. In the other limit, if its carbon can also become graphite with no barrier, which may be too easy, the precursor alone first goes on depositing at 225 °C in rev-vdW-DF2. Only bare C atoms and chains become graphite, so any other fragments can jam the face, and delay that by over 100 K.", "rev-vdW-DF2": 498.0, "r²SCAN+rVV10": 548.0, "optB88-vdW": 498.0}, {"member": "Ir(cod)Cp", "note": "No temperature can be given in RPBE. The precursor's carbon has no sink in the model's main runs, so any that stays shuts the face, and limits the growth by assumption. A lack of deposition by the precursor alone, or a window's upper end, is therefore no sign that it's stable. In the other limit, if its carbon can also become graphite with no barrier, which may be too easy, the precursor alone first goes on depositing at 450 °C in rev-vdW-DF2. Only bare C atoms and chains become graphite, so any other fragments can jam the face, and delay that by over 100 K.", "rev-vdW-DF2": 723.0, "r²SCAN+rVV10": 773.0, "optB88-vdW": 748.0}, {"member": "Ir(hfac)(CO)2", "note": "No temperature can be given in rev-vdW-DF2, r²SCAN+rVV10, optB88-vdW and RPBE. The precursor's carbon has no sink in the model's main runs, so any that stays shuts the face, and limits the growth by assumption. A lack of deposition by the precursor alone, or a window's upper end, is therefore no sign that it's stable. In the other limit, if its carbon can also become graphite with no barrier, which may be too easy, the precursor alone still stops up to 650 °C in rev-vdW-DF2. Other residues, or fragments that don't reach bare C, can still shut the face, so that is no sign of stability either."}, {"member": "IrCl(CO)3", "note": "The precursor's carbon has no sink in the model's main runs, so any that stays shuts the face, and limits the growth by assumption. A lack of deposition by the precursor alone, or a window's upper end, is therefore no sign that it's stable. Only bare C atoms and chains become graphite, so any other fragments can jam the face, and delay that by over 100 K. IrCl3 (which is assumed to be as volatile as IrI3) leaves as fast as its vapour pressure in the model allows at 525 to 600 °C in rev-vdW-DF2; 575 to 650 °C in r²SCAN+rVV10; 550 to 650 °C in optB88-vdW. That rate is an upper bound, and the pressure can be several powers of ten off, so any etching, onset or end of growth there is unsure.", "rev-vdW-DF2": 473.0, "r²SCAN+rVV10": 523.0, "optB88-vdW": 498.0, "RPBE": 498.0}, {"member": "IrCp(CO)2", "note": "As the precursor lands, a ligand already lets go of much of its hold on the metal, so its binding includes that, and its first barriers aren't those of the whole molecule. Whether a search finds such a form is partly chance, and can make similar precursors' binding differ by over 2 eV. The precursor's carbon has no sink in the model's main runs, so any that stays shuts the face, and limits the growth by assumption. A lack of deposition by the precursor alone, or a window's upper end, is therefore no sign that it's stable. In the other limit, if its carbon can also become graphite with no barrier, which may be too easy, the precursor alone first goes on depositing at 450 °C in rev-vdW-DF2. Only bare C atoms and chains become graphite, so any other fragments can jam the face, and delay that by over 100 K.", "rev-vdW-DF2": 723.0, "r²SCAN+rVV10": 748.0, "optB88-vdW": 723.0, "RPBE": 673.0}, {"member": "IrH(CO)4", "note": "With shared crowding, 373 K. The precursor's carbon has no sink in the model's main runs, so any that stays shuts the face, and limits the growth by assumption. A lack of deposition by the precursor alone, or a window's upper end, is therefore no sign that it's stable. In the other limit, if its carbon can also become graphite with no barrier, which may be too easy, the precursor alone first goes on depositing at 75 °C in rev-vdW-DF2. Only bare C atoms and chains become graphite, so any other fragments can jam the face, and delay that by over 100 K.", "rev-vdW-DF2": 348.0, "r²SCAN+rVV10": 373.0, "optB88-vdW": 348.0, "RPBE": 348.0}], "agreement": {"margin": 25.0, "all methods but RPBE": {"on_each_member's_sign": {"agree": 17, "disagree": 0}, "on_each_pair's_order": {"agree": 103, "disagree": 2, "too_close_to_tell": 31}}, "all methods": {"on_each_member's_sign": {"agree": 17, "disagree": 0}, "on_each_pair's_order": {"agree": 101, "disagree": 2, "too_close_to_tell": 33}}, "r²SCAN+rVV10 against rev-vdW-DF2": {"on_each_member's_sign": {"agree": 17, "disagree": 0}, "on_each_pair's_order": {"agree": 108, "disagree": 0, "too_close_to_tell": 28}, "mean_difference": 41.2, "mean_absolute_difference_as_percent_of_the_mean_size": 7.4, "mean_absolute_difference_in_changes_between_members_as_percent_of_their_mean_size": 13.4}, "optB88-vdW against rev-vdW-DF2": {"on_each_member's_sign": {"agree": 17, "disagree": 0}, "on_each_pair's_order": {"agree": 108, "disagree": 1, "too_close_to_tell": 27}, "mean_difference": 5.88, "mean_absolute_difference_as_percent_of_the_mean_size": 2.1, "mean_absolute_difference_in_changes_between_members_as_percent_of_their_mean_size": 13.9}, "RPBE against rev-vdW-DF2": {"on_each_member's_sign": {"agree": 7, "disagree": 0}, "on_each_pair's_order": {"agree": 14, "disagree": 0, "too_close_to_tell": 7}, "mean_difference": 42.9, "mean_absolute_difference_as_percent_of_the_mean_size": 12.2, "mean_absolute_difference_in_changes_between_members_as_percent_of_their_mean_size": 53.4}}}, {"quantity": "the width of the film's window of self-limited growth up to 400 °C, in K (25 for each temperature in it)", "methods_and_checks": ["Our own mean-field simulations of thermal ALD on one face of the film, every 25 °C from 50 to 650 °C, with rate constants from plane-wave DFT: rev-vdW-DF2's structures and vibrations, and each functional's single points. Doses are 10 Pa of the precursor for 2 s and 100 Pa of each co-reactant for 10 s. optB88-vdW is close kin to rev-vdW-DF2, and RPBE has no dispersion, which can give a molecule a false barrier to landing. The model has only the film's own surface and buries free carbon only where a quantity says so, so it can miss the decomposition that ends a real window. It assumes that by-products never return, so that an uphill cycle can run, that a dose of Si or B limits itself, and that just one layer of a compound film can react in a cycle, and mixes freely. It also assumes that H and a co-reactant's own species don't crowd the precursor's, though in DFT's layers they do. Many windows rest on that, so a note gives rev-vdW-DF2's value with shared crowding where it differs. Each cycle has its own list of steps, whose choice can change a carbon-bearing precursor's growth hundreds of times, and decide whether there is any. A full layer can jam, since a step's products need their whole size in it, which can give a false lack of growth. Growth counts as the film's where it's near its composition, the precursor doesn't go on depositing with its residues, and no one foreign solid stays favoured, with over one atom a nm² of its foreign elements on the face, through all the doses (in unlimited growth, the precursor's) of the last cycle, or of most of the last ones where they swing. One usually is after some dose, so a real film may be impure. Growth doesn't count as self-limited where a longer dose of the precursor, or of a co-reactant with Al or Zn, was found to raise the deposit steeply, to several layers. All four functionals put every checked deposition from a halide, a carbonyl or RuO4 too far uphill, by about half of its enthalpy's mean size, so a lack of growth, or etching, may be false even where they agree. This model missed our pass mark against published processes (70% of each outcome right, and temperatures within 50 K, better than guessing their median and 75% in order). So did an earlier version, whose cases guided its changes. It ran at its own doses, on flat faces, and is fitted to no case, but wasn't built blind to any. Growth counted, self-limited or not, at any temperature that the paper tried, unless one foreign solid stayed favoured. The figures are rev-vdW-DF2's. Its new cases are too few for a pass. Of 6 processes that grew the metal, it grew it in 3, but all of those are just old cases with one more dose. In 6 that grew an oxide or a nitride, it grew no metal, but nothing else either. For 7 precursors, its temperatures of decomposition were a mean 219 K from the published ones (42% of the absolute temperature; +162 K with its sign), or 120 K (23%; +40 K) if their carbon can become graphite, against 85 K for guessing their median. Many of the published ones are only upper bounds, and one is disputed. On the old cases, which are no test of the changes, it grew the metal in 19 of the 24 that did (RPBE in 4, and rev-vdW-DF2 in 2 if every adsorbate crowds every other), and wrongly in 3 of the 11 that didn't. It was off by 78 K (16%; +58 K) in 18 lowest reported temperatures of growth, against 47 K for guessing, and by 267 K (50%; +255 K) in 8 of decomposition, or 126 K (24%; +37 K) with graphite, against 86 K. Temperatures outside 50 to 650 °C count as those ends, and without graphite 9 of the 15 precursors didn't decompose below 650 °C. Most of the processes that grew the metal burn the ligands of Ru, Rh or Ir, and none confirms the model's growth from a chloride, or of a silicide or an aluminide. The model also missed our pass mark on published processes for Co, Cu, Ni, Pt, W and four nitrides, with no silicide or aluminide among them. They were listed beforehand, but the model was then changed after runs on closely related cycles, and a few weren't calculated. In rev-vdW-DF2 it grew the metal in 13 of 15 that did (7 if every adsorbate crowds every other, and 4 in RPBE), though two of those were only a Cu precursor's own decomposition. The count stayed at 13 until more of nitrogen's steps were added, which made it 14, but that came after these results had been seen, so the gain is no test. It grew the metal in just 2 of 12 more that had been set aside as poorer tests. It grew a conducting nitride in 2 of 10 that did, and only from 450 °C. Of 28 that gave an oxide, another nitride or nothing, it wrongly grew the conductor in 11 (4 with that crowding), and nothing in 14. With O₂ or O₃ as the only co-reactant, all 12 processes of Co, Cu, Ni and W really gave oxides, but it gave the metal in 7. It was off by a mean 122 K (23% of the absolute temperature; +89 K with its sign) in 11 lowest reported temperatures of growth, most of all on the nitrides, against 79 K for guessing their median. In 11 temperatures of decomposition, many only bounds and none on Cu or Ni, it was off by 264 K (51%; +264 K), or 135 K (26%; +84 K) with graphite, against 66 K. Those figures count as 650 °C the 2 that didn't grow below that, and the 7 that didn't decompose (1 with graphite)."], "members": [{"member": "Ir(C2H4)2(acac)", "note": "With shared crowding, 50 K. The precursor's own deposition leaves 0 K of rev-vdW-DF2's window if its carbon can also become graphite with no barrier. At 375 °C rev-vdW-DF2 favours solid C after Ir(C2H4)2(acac), by 1.11 eV an atom. The model keeps such atoms on top, for another dose to remove, so a real film may be less pure, or that solid. The precursor's carbon has no sink in the model's main runs, so any that stays shuts the face, and limits the growth by assumption. A lack of deposition by the precursor alone, or a window's upper end, is therefore no sign that it's stable. In the other limit, if its carbon can also become graphite with no barrier, which may be too easy, the precursor alone first goes on depositing at 150 °C in rev-vdW-DF2. Only bare C atoms and chains become graphite, so any other fragments can jam the face, and delay that by over 100 K.", "rev-vdW-DF2": 75.0, "r²SCAN+rVV10": 0.0, "optB88-vdW": 50.0, "RPBE": 0.0}, {"member": "Ir(C2H4)2Cp", "note": "With shared crowding, 25 K. The precursor's carbon has no sink in the model's main runs, so any that stays shuts the face, and limits the growth by assumption. A lack of deposition by the precursor alone, or a window's upper end, is therefore no sign that it's stable. In the other limit, if its carbon can also become graphite with no barrier, which may be too easy, the precursor alone first goes on depositing at 400 °C in rev-vdW-DF2. Only bare C atoms and chains become graphite, so any other fragments can jam the face, and delay that by over 100 K.", "rev-vdW-DF2": 0.0, "r²SCAN+rVV10": 0.0, "optB88-vdW": 0.0, "RPBE": 0.0}, {"member": "Ir(CH2CHCH2)(CO)3", "note": "The precursor's carbon has no sink in the model's main runs, so any that stays shuts the face, and limits the growth by assumption. A lack of deposition by the precursor alone, or a window's upper end, is therefore no sign that it's stable. In the other limit, if its carbon can also become graphite with no barrier, which may be too easy, the precursor alone first goes on depositing at 75 °C in rev-vdW-DF2. Only bare C atoms and chains become graphite, so any other fragments can jam the face, and delay that by over 100 K. ", "rev-vdW-DF2": 0.0, "r²SCAN+rVV10": 0.0, "optB88-vdW": 0.0, "RPBE": 0.0}, {"member": "Ir(CH2CHCH2)3", "note": "With shared crowding, 75 K. The precursor's own deposition leaves 0 K of rev-vdW-DF2's window if its carbon can also become graphite with no barrier. At 400 °C rev-vdW-DF2 favours solid C after Ir(CH2CHCH2)3, by 1.14 eV an atom. The model keeps such atoms on top, for another dose to remove, so a real film may be less pure, or that solid. As the precursor lands, a ligand already lets go of much of its hold on the metal, so its binding includes that, and its first barriers aren't those of the whole molecule. Whether a search finds such a form is partly chance, and can make similar precursors' binding differ by over 2 eV. The precursor's carbon has no sink in the model's main runs, so any that stays shuts the face, and limits the growth by assumption. A lack of deposition by the precursor alone, or a window's upper end, is therefore no sign that it's stable. Only bare C atoms and chains become graphite, so any other fragments can jam the face, and delay that by over 100 K.", "rev-vdW-DF2": 50.0, "r²SCAN+rVV10": 0.0, "optB88-vdW": 75.0, "RPBE": 0.0}, {"member": "Ir(CH2CHCHCH2)Cp", "note": "The precursor's carbon has no sink in the model's main runs, so any that stays shuts the face, and limits the growth by assumption. A lack of deposition by the precursor alone, or a window's upper end, is therefore no sign that it's stable. In the other limit, if its carbon can also become graphite with no barrier, which may be too easy, the precursor alone first goes on depositing at 475 °C in rev-vdW-DF2. Only bare C atoms and chains become graphite, so any other fragments can jam the face, and delay that by over 100 K. At 500 °C in rev-vdW-DF2 the cycles don't settle, but swing, and their mean is given. Such swings need the model's uniform layer, and may not be real.", "rev-vdW-DF2": 0.0, "r²SCAN+rVV10": 0.0, "optB88-vdW": 0.0, "RPBE": 0.0}, {"member": "Ir(EtCp)(CO)2", "note": "At 575 °C in rev-vdW-DF2; 600 to 650 °C in r²SCAN+rVV10 the deposit rises in step with the precursor's dose, though the precursor alone deposits almost nothing. That run has only the shared steps, and may crowd the precursor's own O, N or Si differently, so either result may be false. As the precursor lands, a ligand already lets go of much of its hold on the metal, so its binding includes that, and its first barriers aren't those of the whole molecule. Whether a search finds such a form is partly chance, and can make similar precursors' binding differ by over 2 eV. The precursor's carbon has no sink in the model's main runs, so any that stays shuts the face, and limits the growth by assumption. A lack of deposition by the precursor alone, or a window's upper end, is therefore no sign that it's stable. In the other limit, if its carbon can also become graphite with no barrier, which may be too easy, the precursor alone first goes on depositing at 225 °C in rev-vdW-DF2. Only bare C atoms and chains become graphite, so any other fragments can jam the face, and delay that by over 100 K. Growth counts as self-limited at 275 to 325, 375 to 400, 450 to 475 and 525 to 550 °C in rev-vdW-DF2; 325 to 350 °C in optB88-vdW, though it's unlimited at a lower temperature. Only thresholds tell the two apart, so it may still rise in step with the dose. At 575 °C in r²SCAN+rVV10 the cycles don't settle, but swing, and their mean is given. Such swings need the model's uniform layer, and may not be real.", "rev-vdW-DF2": 0.0, "r²SCAN+rVV10": 0.0, "optB88-vdW": 0.0, "RPBE": 0.0}, {"member": "Ir(EtCp)(chd)", "note": "The precursor's carbon has no sink in the model's main runs, so any that stays shuts the face, and limits the growth by assumption. A lack of deposition by the precursor alone, or a window's upper end, is therefore no sign that it's stable. In the other limit, if its carbon can also become graphite with no barrier, which may be too easy, the precursor alone first goes on depositing at 350 °C in rev-vdW-DF2. Only bare C atoms and chains become graphite, so any other fragments can jam the face, and delay that by over 100 K.", "rev-vdW-DF2": 0.0, "r²SCAN+rVV10": 0.0, "optB88-vdW": 0.0, "RPBE": 0.0}, {"member": "Ir(EtCp)(cod)", "note": "The precursor's carbon has no sink in the model's main runs, so any that stays shuts the face, and limits the growth by assumption. A lack of deposition by the precursor alone, or a window's upper end, is therefore no sign that it's stable. In the other limit, if its carbon can also become graphite with no barrier, which may be too easy, the precursor alone first goes on depositing at 350 °C in rev-vdW-DF2. Only bare C atoms and chains become graphite, so any other fragments can jam the face, and delay that by over 100 K.", "rev-vdW-DF2": 0.0, "r²SCAN+rVV10": 0.0, "optB88-vdW": 0.0, "RPBE": 0.0}, {"member": "Ir(Me-amd)(CO)2", "note": "The precursor's carbon has no sink in the model's main runs, so any that stays shuts the face, and limits the growth by assumption. A lack of deposition by the precursor alone, or a window's upper end, is therefore no sign that it's stable. In the other limit, if its carbon can also become graphite with no barrier, which may be too easy, the precursor alone first goes on depositing at 175 °C in rev-vdW-DF2. Only bare C atoms and chains become graphite, so any other fragments can jam the face, and delay that by over 100 K. Growth counts as self-limited at 250 to 300 °C in rev-vdW-DF2; 275 °C in optB88-vdW; 425 to 650 °C in RPBE, though it's unlimited at a lower temperature. Only thresholds tell the two apart, so it may still rise in step with the dose.", "rev-vdW-DF2": 0.0, "r²SCAN+rVV10": 0.0, "optB88-vdW": 0.0, "RPBE": 0.0}, {"member": "Ir(MeCp)(chd)", "note": "The precursor's carbon has no sink in the model's main runs, so any that stays shuts the face, and limits the growth by assumption. A lack of deposition by the precursor alone, or a window's upper end, is therefore no sign that it's stable. In the other limit, if its carbon can also become graphite with no barrier, which may be too easy, the precursor alone first goes on depositing at 425 °C in rev-vdW-DF2. Only bare C atoms and chains become graphite, so any other fragments can jam the face, and delay that by over 100 K.", "rev-vdW-DF2": 0.0, "r²SCAN+rVV10": 0.0, "optB88-vdW": 0.0, "RPBE": 0.0}, {"member": "Ir(MeCp)(cod)", "note": "The precursor's carbon has no sink in the model's main runs, so any that stays shuts the face, and limits the growth by assumption. A lack of deposition by the precursor alone, or a window's upper end, is therefore no sign that it's stable. In the other limit, if its carbon can also become graphite with no barrier, which may be too easy, the precursor alone first goes on depositing at 400 °C in rev-vdW-DF2. Only bare C atoms and chains become graphite, so any other fragments can jam the face, and delay that by over 100 K. ", "rev-vdW-DF2": 0.0, "r²SCAN+rVV10": 0.0, "optB88-vdW": 0.0, "RPBE": 0.0}, {"member": "Ir(acac)(CO)2", "note": "The precursor's carbon has no sink in the model's main runs, so any that stays shuts the face, and limits the growth by assumption. A lack of deposition by the precursor alone, or a window's upper end, is therefore no sign that it's stable. In the other limit, if its carbon can also become graphite with no barrier, which may be too easy, the precursor alone first goes on depositing at 175 °C in rev-vdW-DF2. Only bare C atoms and chains become graphite, so any other fragments can jam the face, and delay that by over 100 K.", "rev-vdW-DF2": 0.0, "r²SCAN+rVV10": 0.0, "optB88-vdW": 25.0, "RPBE": 0.0}, {"member": "Ir(acac)3", "note": "With shared crowding, 100 K. The precursor's own deposition leaves 0 K of rev-vdW-DF2's window if its carbon can also become graphite with no barrier. At 375 °C rev-vdW-DF2 favours solid C after Ir(acac)3, by 0.92 eV an atom. The model keeps such atoms on top, for another dose to remove, so a real film may be less pure, or that solid. The precursor's carbon has no sink in the model's main runs, so any that stays shuts the face, and limits the growth by assumption. A lack of deposition by the precursor alone, or a window's upper end, is therefore no sign that it's stable. In the other limit, if its carbon can also become graphite with no barrier, which may be too easy, the precursor alone first goes on depositing at 225 °C in rev-vdW-DF2. Only bare C atoms and chains become graphite, so any other fragments can jam the face, and delay that by over 100 K.", "rev-vdW-DF2": 75.0, "r²SCAN+rVV10": 0.0, "optB88-vdW": 100.0, "RPBE": 0.0}, {"member": "Ir(cod)Cp", "note": "The precursor's carbon has no sink in the model's main runs, so any that stays shuts the face, and limits the growth by assumption. A lack of deposition by the precursor alone, or a window's upper end, is therefore no sign that it's stable. In the other limit, if its carbon can also become graphite with no barrier, which may be too easy, the precursor alone first goes on depositing at 450 °C in rev-vdW-DF2. Only bare C atoms and chains become graphite, so any other fragments can jam the face, and delay that by over 100 K. At 475 °C in rev-vdW-DF2 the cycles don't settle, but swing, and their mean is given. Such swings need the model's uniform layer, and may not be real.", "rev-vdW-DF2": 0.0, "r²SCAN+rVV10": 0.0, "optB88-vdW": 0.0, "RPBE": 0.0}, {"member": "Ir(hfac)(CO)2", "note": "The precursor's carbon has no sink in the model's main runs, so any that stays shuts the face, and limits the growth by assumption. A lack of deposition by the precursor alone, or a window's upper end, is therefore no sign that it's stable. In the other limit, if its carbon can also become graphite with no barrier, which may be too easy, the precursor alone still stops up to 650 °C in rev-vdW-DF2. Other residues, or fragments that don't reach bare C, can still shut the face, so that is no sign of stability either. At 400 °C in r²SCAN+rVV10; 575 °C in optB88-vdW the cycles don't settle, but swing, and their mean is given. Such swings need the model's uniform layer, and may not be real.", "rev-vdW-DF2": 0.0, "r²SCAN+rVV10": 0.0, "optB88-vdW": 0.0, "RPBE": 0.0}, {"member": "IrCl(CO)3", "note": "At 175 °C rev-vdW-DF2 favours solid C after HCOOH, by 0.03 eV an atom. The model keeps such atoms on top, for another dose to remove, so a real film may be less pure, or that solid. The precursor's carbon has no sink in the model's main runs, so any that stays shuts the face, and limits the growth by assumption. A lack of deposition by the precursor alone, or a window's upper end, is therefore no sign that it's stable. Only bare C atoms and chains become graphite, so any other fragments can jam the face, and delay that by over 100 K. IrCl3 (which is assumed to be as volatile as IrI3) leaves as fast as its vapour pressure in the model allows at 525 to 600 °C in rev-vdW-DF2; 575 to 650 °C in r²SCAN+rVV10; 550 to 650 °C in optB88-vdW. That rate is an upper bound, and the pressure can be several powers of ten off, so any etching, onset or end of growth there is unsure.", "rev-vdW-DF2": 150.0, "RPBE": 0.0}, {"member": "IrCl3", "note": "In rev-vdW-DF2, if it is as volatile as IrI3, IrCl3's dose is over 10,000 times its vapour pressure at 50 to 600 °C, so it would probably just condense there. The model doesn't let it, so any growth there may be false.", "rev-vdW-DF2": 100.0, "RPBE": 0.0}, {"member": "IrCp(CO)2", "note": "As the precursor lands, a ligand already lets go of much of its hold on the metal, so its binding includes that, and its first barriers aren't those of the whole molecule. Whether a search finds such a form is partly chance, and can make similar precursors' binding differ by over 2 eV. The precursor's carbon has no sink in the model's main runs, so any that stays shuts the face, and limits the growth by assumption. A lack of deposition by the precursor alone, or a window's upper end, is therefore no sign that it's stable. In the other limit, if its carbon can also become graphite with no barrier, which may be too easy, the precursor alone first goes on depositing at 450 °C in rev-vdW-DF2. Only bare C atoms and chains become graphite, so any other fragments can jam the face, and delay that by over 100 K. At 525 °C in rev-vdW-DF2 the cycles don't settle, but swing, and their mean is given. Such swings need the model's uniform layer, and may not be real.", "rev-vdW-DF2": 0.0, "r²SCAN+rVV10": 0.0, "optB88-vdW": 0.0, "RPBE": 0.0}, {"member": "IrF6", "note": "IrF4 leaves as fast as its vapour pressure in the model allows at 75 °C in r²SCAN+rVV10; 50 °C in optB88-vdW. That rate is an upper bound, and the pressure can be several powers of ten off, so any etching, onset or end of growth there is unsure. Up to 400 °C the film is etched as IrF4 in only some functionals (350 to 400 °C in RPBE), so that may be their error. Whether the film grows up to 400 °C in rev-vdW-DF2 is reversed if a metal atom can join or leave the film with one halogen, as at a kink.", "rev-vdW-DF2": 0.0, "r²SCAN+rVV10": 0.0, "optB88-vdW": 0.0, "RPBE": 0.0}, {"member": "IrH(CO)4", "note": "The precursor's carbon has no sink in the model's main runs, so any that stays shuts the face, and limits the growth by assumption. A lack of deposition by the precursor alone, or a window's upper end, is therefore no sign that it's stable. In the other limit, if its carbon can also become graphite with no barrier, which may be too easy, the precursor alone first goes on depositing at 75 °C in rev-vdW-DF2. Only bare C atoms and chains become graphite, so any other fragments can jam the face, and delay that by over 100 K. At 100 °C in r²SCAN+rVV10 the cycles don't settle, but swing, and their mean is given. Such swings need the model's uniform layer, and may not be real.", "rev-vdW-DF2": 0.0, "r²SCAN+rVV10": 0.0, "optB88-vdW": 0.0, "RPBE": 0.0}, {"member": "IrH(PF3)4", "note": "Growth counts as self-limited at 400 to 425 °C in r²SCAN+rVV10; 225 to 275 °C in optB88-vdW, though it's unlimited at a lower temperature. Only thresholds tell the two apart, so it may still rise in step with the dose. ", "rev-vdW-DF2": 0.0, "r²SCAN+rVV10": 0.0, "optB88-vdW": 75.0, "RPBE": 0.0}]}]}